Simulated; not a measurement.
{"material": "Fd-3m ZrW₂(111) on P-4m2 HgCdTe₂(001) [zincblende (100)]", "family": "metals on semiconductors and insulators", "design": {"substrate": "HgCdTe2", "film": "ZrW2", "fit": 1}, "method": "One abrupt interface between two stoichiometric slabs in vacuum, at 0 K, with the film strained to the substrate. Indices are on the axes of each space group's standard setting. Each crystal was relaxed beforehand in r²SCAN+rVV10 in VASP. The learned potential PET-MAD ranked its faces and endings, and with D3 chose the arrangement, and but for magnetic metals and some other magnets set the film's thinning and inner displacements and each slab's far face, which DFT holds as they are. r²SCAN+rVV10 in our DFT code (PAW, 480 eV, dipole correction) relaxed up to 6 Å on each side of the interface, and the same atoms of each slab alone, for up to three pairs of endings. The values are those of the pair with the highest work of separation less the cost of its two cuts, which is the potential's less what the bare slabs gain in DFT. Band edges are those of the unstrained bulk crystals in HSE06, plus any spin–orbit shift from r²SCAN in VASP, lined up by the atoms' potentials in each slab's middle, and followed to the interface along any field there.", "check_against_measurements": {"summary": "The barriers were compared with published measurements on 249 pairs, whatever face was measured and with a pair's two barriers related by its measured gap, and were 0.45 eV off for electrons and 0.53 for holes (root mean square), with the largest misses on wide gaps. Their differences between two substrates under one metal beat predicting none, though for electrons only narrowly without the gaps of over 5 eV, but those between two metals on one substrate didn't: they were 0.44 eV off against 0.38, though 70% of those measured at 0.2 eV or more had the right sign. The works were compared with those of 62 pairs, mostly from liquid drops on ceramics or glass and then raised by 28% (the median by which the solid metals' calculated surface energies exceed their liquids' measured surface tensions), and were 0.76 J/m² too high on average, most of all on nitrides, SiC and diamond, and their differences were worse than predicting none (1.04 against 0.54 J/m²). The dipole is unchecked. Where two metals' barriers were calculated to differ by 0.65 eV or more, the measured difference was typically a third of that, so a ranking of metals is the calculation's, and may not hold in real contacts. The 25 electron barriers that were calculated at 0.6 eV or less, with 1.5 eV or more for holes, were 0.5 eV too low on average. About a fifth of the library was added after this comparison: most of its magnets, ordered alloys and semimetals, every crystal of over 24 atoms, and those with Pr, Nd or a noble gas. Eleven electron barriers with those metals, seven of them Cr's, were then 0.77 eV off, or 0.43 without Cr on BN, which was 2.2 eV too low. Three more were stopped unfinished.", "properties": {"electron barrier": {"bar": "missed, with an error in a change of substrate of 0.63 eV, against a bar of 0.40 and 1.31 for predicting no change", "least_change_taken_as_resolved": "0.65 eV"}, "hole barrier": {"bar": "missed, with an error in a change of substrate of 0.80 eV, against a bar of 0.40 and 1.71 for predicting no change", "least_change_taken_as_resolved": "0.8 eV"}}, "failed": {"a barrier's change between two metals on one substrate": "an error of 0.44 eV, against a bar of 0.40 and 0.38 for predicting no change", "work of separation": "an error in a change of 1.04 J/m², against a bar of 0.45 and 0.54 for predicting no change"}}, "warnings": ["Spin–orbit coupling may close or invert HgCdTe₂'s gap, which these edges don't allow for, so they may be out by a few tenths of an eV.", "Under this face, HgCdTe₂'s ordered cell has planes with unlike shares of Hg and Cd, where a random alloy's are alike. So its bare levels and the values belong to this ordering and ending, and needn't be the alloy's.", "HgCdTe₂ is a small ordered cell, which stands for a crystal whose mixed atoms are usually disordered. Its gap and band edges may differ from a random one's by a few tenths of an eV.", "Nothing tests how far the two crystals would react in time, or whether this interface could be grown. Other faces, endings or oxygen contents can give very different values."], "caution": "Some of these results are doubtful; see the notes after them.", "substrate": {"formula": "HgCdTe2", "space_group": "P-4m2", "lattice_lengths_A": [4.609, 4.609, 6.555], "face": "(001)", "cells_in_the_ending": 2, "outer_planes_before_relaxing": "Hg, Te₂ at 1.6 Å", "on_the_relaxed_bare_face": "each element's outermost atom lies at a depth of 0.0 Å for Hg, 0.1 Å for Te and 1.8 Å for Cd", "hse06_gap_eV": 0.43, "r2scan_rvv10_gap_without_spin_orbit_coupling_eV": 0.29, "spin_orbit_coupling_included": true, "bare_ionisation_energy_eV": 5.03, "bare_electron_affinity_eV": 4.6}, "film": {"formula": "ZrW2", "space_group": "Fd-3m", "lattice_lengths_A": [7.607, 7.607, 7.607], "face": "(111)", "cells_in_the_ending": 1, "outer_planes_before_relaxing": "Zr, W at 0.5 Å, Zr at 1.1 Å, W₃ at 2.7 Å", "on_the_relaxed_bare_face": "each element's outermost atom lies at a depth of 0.0 Å for Zr and 0.5 Å for W", "note": "The lattice lengths are the unstrained crystal's, and the bare levels the strained film's.", "bare_work_function_eV": 3.52}, "fit": "5 cells of ZrW₂(111) on 6 of HgCdTe₂(001), with [1-21] along [010], in 127.5 Å² and 186 atoms; the film is strained by +2.8% and −1.1% in the plane and −0.5% along its normal", "values": {"electron_barrier_eV": -0.34, "hole_barrier_eV": 0.77, "work_of_separation_J_per_m2": 2.36, "shortest_distance_across_A": 2.71, "interface_dipole_eV": -0.75}, "standard_errors": {"electron_barrier_eV": 0.34, "hole_barrier_eV": 0.34, "interface_dipole_eV": 0.34}, "definitions": {"electron_barrier_eV": "The substrate's conduction edge less the Fermi level.", "hole_barrier_eV": "The Fermi level less the substrate's valence edge.", "work_of_separation_J_per_m2": "The energy to part the interface into two relaxed slabs, with the film still strained.", "shortest_distance_across_A": "The shortest distance between an atom of the substrate and one of the film.", "interface_dipole_eV": "How far joining raises the film's levels against the substrate's, from where a common vacuum level puts them.", "standard_errors": "Rough allowances for tied endings, a field in a slab, charge in r²SCAN's bands or a semimetal's gap on the k-mesh. They aren't statistical, and leave out the method's own error."}, "search": ["the learned potential PET-MAD, with D3's dispersion, relaxed 30 placings of 3 pairs of endings, and has a work of separation of 2.28 J/m² for this one", "HgCdTe₂(001) is made neutral by a partly filled outer plane, and ends, before relaxing and in 2 cells of its face, in Hg, Te₂ at 1.6 Å", "ZrW₂ ends, before relaxing and in one cell of its face, in Zr, W at 0.5 Å, Zr at 1.1 Å, W₃ at 2.7 Å", "HgCdTe₂'s indices are on its ordered cell's axes, and its (001) is the (100) face of its parent zincblende"], "other_endings": ["in the same DFT with ZrW₂ ending in Zr, W₃ at 1.6 Å, which ranks 0.11 J/m² behind: electron barrier −0.09 eV, hole barrier 0.52 eV, dipole −1.60 eV and work of separation 2.46 J/m², with a bare work function of 2.91 eV for ZrW₂ and W–Te nearest across (its joined cell's furthest atom, of Te, moved 3.52 Å; less sure, for charge in r²SCAN's own bands, a negative barrier, a rearranged joined cell and a rearranged bare slab)"], "bonding": "shortest distance across 2.71 Å (W–Te, the film's atom first); contacts within 1.17 times their covalent radii and 0.7 Å of both atoms' shortest: W–Te 4.7 per nm² at 2.71–2.82 Å, W–Hg 2.4 per nm² at 2.77–3.06 Å, Zr–Hg 4.7 per nm² at 2.78–3.29 Å, Zr–Te 12.6 per nm² at 2.83–3.36 Å, W–Cd 0.8 per nm² at 2.96 Å, Zr–Cd 1.6 per nm² at 3.01–3.37 Å", "structure": {"cell_A": [[0.0, 9.218, 0.0], [-13.827, -4.609, 0.0], [0.0, 0.0, 50.4]], "symbols": "Hg Te Te Cd Cd Te Te Hg Hg Te Te Cd Cd Te Te Hg Hg Te Te Cd Cd Te Te Hg Hg Te Te Cd Cd Te Te Hg Hg Te Te Cd Cd Te Te Hg Hg Te Te Cd Cd Te Te Hg Hg Te Te Cd Cd Te Te Hg Hg Te Te Cd Cd Te Te Hg Hg Te Te Cd Cd Te Te Hg Hg Te Te Cd Cd Te Te Hg Hg Te Te Cd Cd Te Te Hg Hg Te Te Cd Cd Te Te Hg W W W Zr W Zr W W W Zr W Zr W W W Zr W Zr W W W Zr W Zr W W W Zr W Zr W W W Zr W Zr W W W Zr W Zr W W W Zr W Zr W W W Zr W Zr W W W Zr W Zr W W W Zr W Zr W W W Zr W Zr W W W Zr W Zr W W W Zr W Zr W W W Zr W Zr", "substrate_atoms": 96, "positions_from_the_learned_potential_A": [[-9.22, 0.0, 7.02], [-9.22, -2.63, 7.13], [-9.22, 2.63, 7.14], [-6.91, 2.3, 8.83], [-6.92, 6.9, 8.83], [-6.9, 4.6, 10.46], [-11.53, 4.6, 10.46], [-9.22, -0.0, 12.11], [-9.22, 4.61, 12.11], [-9.22, -2.3, 13.76], [-9.22, 2.3, 13.76], [-6.91, 2.3, 15.39], [-6.91, 6.91, 15.39], [-6.91, 4.61, 17.02], [-11.52, 4.61, 17.02], [-9.22, -0.0, 18.66], [-9.22, 4.61, 18.66], [-9.22, -2.3, 20.31], [-9.22, 2.3, 20.31], [-6.91, 2.3, 21.94], [-6.91, 6.91, 21.94], [-6.91, 4.61, 23.57], [-11.52, 4.61, 23.57], [-9.22, -0.0, 25.22], [-9.22, 4.61, 25.22], [-8.92, -2.33, 27.05], [-9.24, 2.3, 26.96], [-6.87, 2.04, 28.69], [-7.94, -2.19, 29.78], [-6.08, 4.36, 30.51], [-11.13, 4.3, 30.44], [-9.06, 1.53, 30.38], [-13.83, -4.61, 7.02], [-13.82, 1.98, 7.13], [-0.0, 2.63, 7.14], [-11.52, -2.31, 8.83], [-11.52, 2.3, 8.83], [-11.51, -0.01, 10.46], [-2.32, 4.6, 10.46], [0.0, 0.0, 12.11], [0.0, 4.61, 12.11], [-0.0, 6.91, 13.76], [0.0, 2.3, 13.76], [-11.52, -2.3, 15.39], [-11.52, 2.3, 15.39], [-11.52, -0.0, 17.02], [-2.3, 4.61, 17.02], [0.0, 0.0, 18.66], [0.0, 4.61, 18.66], [-0.0, 6.91, 20.31], [0.0, 2.3, 20.31], [-11.52, -2.3, 21.94], [-11.52, 2.3, 21.94], [-11.52, -0.0, 23.57], [-2.3, 4.61, 23.57], [0.0, 0.0, 25.22], [0.0, 4.61, 25.22], [-0.03, 6.93, 26.82], [-0.03, 2.33, 26.88], [-11.38, -2.61, 28.16], [-11.64, 2.13, 28.47], [-11.24, -0.43, 30.31], [-2.62, 3.8, 30.4], [-13.47, -2.92, 30.19], [-4.61, 4.61, 7.02], [-4.61, 1.98, 7.13], [-4.61, 7.24, 7.14], [-2.3, 6.91, 8.83], [-2.31, 2.3, 8.83], [-2.29, -0.01, 10.46], [-6.93, -0.01, 10.46], [-4.61, 4.61, 12.11], [-4.61, 0.0, 12.11], [-4.61, 2.3, 13.76], [-4.61, 6.91, 13.76], [-2.3, 6.91, 15.39], [-2.3, 2.3, 15.39], [-2.3, -0.0, 17.02], [-6.91, 0.0, 17.02], [-4.61, 4.61, 18.66], [-4.61, 0.0, 18.66], [-4.61, 2.3, 20.31], [-4.61, 6.91, 20.31], [-2.3, 6.91, 21.94], [-2.3, 2.3, 21.94], [-2.3, -0.0, 23.57], [-6.91, 0.0, 23.57], [-4.61, 4.61, 25.22], [-4.61, 0.0, 25.22], [-4.77, 2.3, 26.88], [-4.92, 6.89, 26.89], [-2.53, 7.71, 27.95], [-2.43, 1.57, 28.19], [-0.89, 6.5, 30.44], [-5.58, -0.35, 30.45], [-2.56, -0.06, 30.33], [-2.9, 4.25, 43.35], [-0.07, 4.25, 43.35], [-1.49, 6.59, 43.38], [-12.55, 1.95, 41.91], [-1.49, 5.02, 41.27], [-4.25, 3.48, 40.75], [-0.11, 5.78, 39.1], [-2.87, 5.78, 39.1], [-12.55, 3.47, 39.11], [-4.25, 3.46, 37.46], [-12.54, 1.92, 36.9], [-1.49, 5.0, 36.36], [-11.14, 2.68, 34.71], [-0.07, 7.28, 34.71], [-12.53, 0.38, 34.7], [-1.44, 4.97, 33.07], [-1.42, 8.04, 32.63], [-12.41, 1.89, 32.08], [-8.43, 4.25, 43.35], [-5.6, 4.25, 43.35], [-7.02, 6.59, 43.38], [-4.25, 6.56, 41.91], [-7.02, 5.02, 41.27], [-9.78, 3.48, 40.75], [-5.64, 5.78, 39.1], [-8.4, 5.78, 39.1], [-4.25, -1.14, 39.11], [-9.78, 3.46, 37.46], [-4.25, 6.53, 36.88], [-7.02, 4.99, 36.38], [-2.87, 7.27, 34.68], [-5.63, 7.28, 34.66], [-4.26, 4.99, 34.67], [-7.08, 4.99, 33.17], [-7.15, -1.28, 32.54], [-4.25, 6.46, 32.04], [-5.67, -0.36, 43.35], [-2.84, -0.36, 43.35], [-4.25, 1.98, 43.38], [-1.49, 1.95, 41.91], [-4.25, 0.41, 41.27], [-7.02, -1.13, 40.75], [-2.87, 1.17, 39.1], [-5.63, 1.17, 39.1], [-1.49, 3.47, 39.11], [-7.02, -1.15, 37.46], [-1.49, 1.93, 36.93], [-4.26, 0.37, 36.37], [-0.13, 2.69, 34.77], [-2.89, 2.69, 34.76], [-1.49, 0.37, 34.79], [-4.21, 0.36, 33.12], [-4.28, 3.41, 32.53], [-1.55, 1.9, 32.27], [-0.14, 8.86, 43.35], [-11.14, 4.25, 43.35], [-12.55, -2.63, 43.38], [-9.78, -2.66, 41.91], [-12.55, 5.02, 41.27], [-1.49, 8.09, 40.75], [-11.17, -3.44, 39.1], [-0.1, 1.17, 39.1], [-9.78, -1.14, 39.11], [-1.49, 8.07, 37.46], [-9.79, -2.68, 36.91], [-12.55, 4.99, 36.38], [-8.42, -1.93, 34.73], [-11.18, -1.93, 34.72], [-9.8, 4.98, 34.73], [-12.59, 4.98, 33.13], [-12.6, -1.23, 32.6], [-9.84, -2.71, 32.12], [-11.2, -0.36, 43.35], [-8.37, -0.36, 43.35], [-9.78, 1.98, 43.38], [-7.02, 1.95, 41.91], [-9.78, 0.41, 41.27], [-12.55, -1.13, 40.75], [-8.4, 1.17, 39.1], [-11.17, 1.17, 39.1], [-7.02, 3.47, 39.11], [-12.55, -1.15, 37.46], [-7.01, 1.92, 36.91], [-9.78, 0.38, 36.37], [-5.63, 2.67, 34.73], [-8.36, 2.66, 34.74], [-7.0, 0.35, 34.7], [-9.74, 0.35, 33.14], [-9.69, 3.37, 32.62], [-6.86, 1.88, 32.11]], "relaxed_positions_A": [[-9.22, 0.0, 7.02], [-9.22, -2.63, 7.13], [-9.22, 2.63, 7.14], [-6.91, 2.3, 8.83], [-6.92, 6.9, 8.83], [-6.9, 4.6, 10.46], [-11.53, 4.6, 10.46], [-9.22, 0.0, 12.11], [-9.22, 4.61, 12.11], [-9.22, -2.3, 13.76], [-9.22, 2.3, 13.76], [-6.91, 2.3, 15.39], [-6.91, 6.91, 15.39], [-6.91, 4.61, 17.02], [-11.52, 4.61, 17.02], [-9.22, 0.0, 18.66], [-9.22, 4.61, 18.66], [-9.22, -2.3, 20.31], [-9.22, 2.3, 20.31], [-6.91, 2.3, 21.94], [-6.91, 6.91, 21.94], [-6.91, 4.61, 23.57], [-11.52, 4.61, 23.57], [-9.22, 0.0, 25.22], [-9.22, 4.61, 25.22], [-8.85, -2.32, 26.98], [-9.31, 2.28, 26.93], [-6.97, 2.07, 28.73], [-7.95, -2.19, 29.84], [-6.05, 4.39, 30.51], [-11.07, 4.31, 30.36], [-9.14, 1.53, 30.46], [-13.83, -4.61, 7.02], [-13.82, 1.98, 7.13], [-0.0, 2.63, 7.14], [-11.52, -2.31, 8.83], [-11.52, 2.3, 8.83], [-11.51, -0.01, 10.46], [-2.32, 4.6, 10.46], [0.0, 0.0, 12.11], [0.0, 4.61, 12.11], [0.0, 6.91, 13.76], [0.0, 2.3, 13.76], [-11.52, -2.3, 15.39], [-11.52, 2.3, 15.39], [-11.52, 0.0, 17.02], [-2.3, 4.61, 17.02], [0.0, 0.0, 18.66], [0.0, 4.61, 18.66], [0.0, 6.91, 20.31], [0.0, 2.3, 20.31], [-11.52, -2.3, 21.94], [-11.52, 2.3, 21.94], [-11.52, 0.0, 23.57], [-2.3, 4.61, 23.57], [0.0, 0.0, 25.22], [0.0, 4.61, 25.22], [-0.07, 6.92, 26.79], [0.04, 2.3, 26.89], [-11.29, -2.6, 28.17], [-11.72, 2.07, 28.54], [-11.29, -0.45, 30.29], [-2.61, 3.68, 30.33], [-13.41, -3.04, 30.34], [-4.61, 4.61, 7.02], [-4.61, 1.98, 7.13], [-4.61, 7.24, 7.14], [-2.3, 6.91, 8.83], [-2.31, 2.3, 8.83], [-2.29, -0.01, 10.46], [-6.93, -0.01, 10.46], [-4.61, 4.61, 12.11], [-4.61, 0.0, 12.11], [-4.61, 2.3, 13.76], [-4.61, 6.91, 13.76], [-2.3, 6.91, 15.39], [-2.3, 2.3, 15.39], [-2.3, 0.0, 17.02], [-6.91, 0.0, 17.02], [-4.61, 4.61, 18.66], [-4.61, 0.0, 18.66], [-4.61, 2.3, 20.31], [-4.61, 6.91, 20.31], [-2.3, 6.91, 21.94], [-2.3, 2.3, 21.94], [-2.3, 0.0, 23.57], [-6.91, 0.0, 23.57], [-4.61, 4.61, 25.22], [-4.61, 0.0, 25.22], [-4.8, 2.3, 26.85], [-4.95, 6.88, 26.85], [-2.56, 7.76, 27.87], [-2.41, 1.5, 28.08], [-1.03, 6.49, 30.44], [-5.59, -0.3, 30.44], [-2.57, -0.02, 30.33], [-2.89, 4.25, 43.33], [-0.07, 4.25, 43.33], [-1.48, 6.59, 43.36], [-12.54, 1.95, 41.89], [-1.48, 5.03, 41.25], [-4.25, 3.48, 40.73], [-0.1, 5.78, 39.08], [-2.86, 5.78, 39.08], [-12.54, 3.47, 39.09], [-4.25, 3.46, 37.44], [-12.54, 1.93, 36.89], [-1.49, 5.01, 36.34], [-11.15, 2.69, 34.7], [-0.08, 7.3, 34.71], [-12.54, 0.38, 34.71], [-1.46, 4.99, 33.09], [-1.42, 8.1, 32.6], [-12.47, 1.9, 32.07], [-8.43, 4.25, 43.33], [-5.6, 4.25, 43.33], [-7.01, 6.59, 43.36], [-4.25, 6.56, 41.89], [-7.01, 5.03, 41.25], [-9.78, 3.48, 40.73], [-5.63, 5.78, 39.08], [-8.39, 5.78, 39.08], [-4.25, -1.14, 39.09], [-9.78, 3.46, 37.44], [-4.25, 6.54, 36.88], [-7.01, 5.0, 36.35], [-2.86, 7.29, 34.69], [-5.63, 7.31, 34.67], [-4.26, 5.0, 34.68], [-7.07, 5.01, 33.17], [-7.11, -1.24, 32.52], [-4.27, 6.49, 32.07], [-5.66, -0.36, 43.33], [-2.83, -0.36, 43.33], [-4.25, 1.98, 43.36], [-1.48, 1.95, 41.89], [-4.25, 0.42, 41.25], [-7.01, -1.13, 40.73], [-2.86, 1.17, 39.08], [-5.63, 1.17, 39.08], [-1.48, 3.47, 39.09], [-7.01, -1.14, 37.44], [-1.49, 1.93, 36.91], [-4.25, 0.38, 36.34], [-0.1, 2.69, 34.76], [-2.89, 2.7, 34.73], [-1.49, 0.38, 34.76], [-4.23, 0.38, 33.13], [-4.27, 3.46, 32.48], [-1.53, 1.95, 32.29], [-0.13, 8.86, 43.33], [-11.13, 4.25, 43.33], [-12.54, -2.63, 43.36], [-9.78, -2.66, 41.89], [-12.54, 5.03, 41.25], [-1.48, 8.09, 40.73], [-11.16, -3.44, 39.08], [-0.1, 1.17, 39.08], [-9.78, -1.14, 39.09], [-1.48, 8.07, 37.44], [-9.78, -2.68, 36.9], [-12.54, 4.99, 36.36], [-8.41, -1.92, 34.72], [-11.17, -1.92, 34.72], [-9.78, 4.98, 34.73], [-12.55, 4.99, 33.15], [-12.57, -1.17, 32.61], [-9.81, -2.69, 32.15], [-11.19, -0.36, 43.33], [-8.36, -0.36, 43.33], [-9.78, 1.98, 43.36], [-7.01, 1.95, 41.89], [-9.78, 0.42, 41.25], [-12.54, -1.13, 40.73], [-8.4, 1.17, 39.08], [-11.16, 1.17, 39.08], [-7.01, 3.47, 39.09], [-12.54, -1.14, 37.44], [-7.01, 1.92, 36.89], [-9.78, 0.39, 36.35], [-5.63, 2.7, 34.71], [-8.37, 2.67, 34.73], [-7.0, 0.37, 34.69], [-9.75, 0.36, 33.16], [-9.72, 3.44, 32.61], [-6.88, 1.95, 32.1]], "largest_force_eV_per_A": 0.078}, "notes_on_the_results": {"known_limit": "Against measurements of liquid metals on crystals with a gap, this method's works of separation did worse than predicting no change. They are those of ideal, clean faces, and can be many times the measured ones, above all on diamond, SiC and nitrides. ", "warnings": ["HgCdTe₂'s bare levels, and so the dipole, are those of its partly filled plane, and may be far from a real surface's. So may the line-up, where the crystals hardly bond.", "The Fermi level has reached r²SCAN's own conduction band, whose carriers hold it back, so the barriers are less sure. The edges are read just behind the relaxed atoms.", "A negative barrier's size isn't reliable, since the edges were corrected after the charge had settled, and the k-mesh misses the band's extremum. It means that there is little or no barrier, and that the other is about the gap.", "The joined cell has rearranged, moving an atom of Hg in HgCdTe₂ by 3.4 Å, and another search could end elsewhere.", "The crystals have begun to react or mix, and the values include that. These atoms have lost at least half of their shortest bonds to their own crystal, and are bonded to the other: 1 Te of HgCdTe₂ (from Cd to W).", "Alone, the slab of HgCdTe₂ has rearranged, moving an atom of Hg by 1.5 Å. Its bare levels are that slab's, and the work is measured against it."]}, "run_times": ["structure search with the learned potential PET-MAD and D3 (186 atoms): 385 s on 16 vCPUs (Intel Xeon).", "r²SCAN+rVV10 potentials and edges of a bulk crystal in our DFT code (4 atoms): 4 s on 16 vCPUs (AMD EPYC).", "HSE06 band edges of a bulk crystal in our DFT code (4 atoms): 8 s on 16 vCPUs (AMD EPYC).", "r²SCAN+rVV10 relaxation of a slab in our DFT code, 5 runs (90 to 186 atoms): 225 to 1,472 s each on 16 vCPUs (AMD EPYC, Intel Xeon).", "r²SCAN+rVV10 single point of a slab in our DFT code, 2 runs (186 atoms): 256 to 313 s each on 60 vCPUs (AMD EPYC, Intel Xeon).", "r²SCAN+rVV10 single point of a slab in our DFT code, 3 runs (90 to 96 atoms): 109 to 195 s each on 16 vCPUs (AMD EPYC, Intel Xeon)."]}